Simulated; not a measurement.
{"material": "I4/mmm Ca₄P₂O(001) on F-43m BAs(110)", "family": "junctions of semiconductors and insulators", "design": {"substrate": "BAs", "film": "Ca4P2O", "fit": 1}, "method": "One abrupt interface between two stoichiometric slabs in vacuum, at 0 K, with the film strained to the substrate. Indices are on the axes of each space group's standard setting. Each crystal was relaxed beforehand in r²SCAN+rVV10 in VASP. The learned potential PET-MAD ranked its faces and endings, and with D3 chose the arrangement, and but for magnetic metals and some other magnets set the film's thinning and inner displacements and each slab's far face, which DFT holds as they are. r²SCAN+rVV10 in our DFT code (PAW, 480 eV, dipole correction) relaxed up to 6 Å on each side of the interface, and the same atoms of each slab alone, for up to three pairs of endings. The values are those of the pair with the highest work of separation less the cost of its two cuts, which is the potential's less what the bare slabs gain in DFT. Band edges are those of the unstrained bulk crystals in HSE06, plus any spin–orbit shift from r²SCAN in VASP, lined up by the atoms' potentials in each slab's middle, and followed to the interface along any field there.", "check_against_measurements": {"summary": "The valence offsets were compared with published measurements on 103 pairs, whatever face was measured, and the conduction offsets on 40, many of them derived from measured gaps. They were 0.91 and 0.93 eV off (root mean square). Half of the valence offsets were within 0.38 eV, but 19 missed by over 1 eV, and the worst by 3.9 eV. Sorted afterwards, those with a face that is said to be made neutral by a partly filled plane, or with a warning of a field, did no better than predicting no change, and those with a gap of over 6 eV were about 1.2 eV off. The work and the dipole are unchecked. About a fifth of the library was added after this comparison: most of its magnets, ordered alloys and semimetals, every crystal of over 24 atoms, and those with Pr, Nd or a noble gas.", "properties": {"valence offset": {"bar": "missed, with a mean error in a change of 0.92 eV, against a bar of 0.35 and 1.76 for predicting no change", "least_change_taken_as_resolved": "0.95 eV"}, "conduction offset": {"bar": "missed, with a mean error in a change of 0.70 eV, against a bar of 0.35 and 1.42 for predicting no change", "least_change_taken_as_resolved": "0.95 eV"}}}, "known_limit": "Our DFT code often warns that a k-mesh, which is shifted off Γ, lacks the crystal's symmetry. For 107 bulk crystals with that warning, the HSE06 gaps were within 0.1 eV of VASP's. Its effect on the slabs is untested.", "warnings": ["Nothing tests how far the two crystals would react in time, or whether this interface could be grown. Other faces, endings or oxygen contents can give very different values."], "caution": "Some of these results are doubtful; see the notes after them.", "substrate": {"formula": "BAs", "space_group": "F-43m", "lattice_lengths_A": [4.78, 4.78, 4.78], "face": "(110)", "cells_in_the_ending": 1, "outer_planes_before_relaxing": "BAs, BAs at 1.7 Å", "on_the_relaxed_bare_face": "each element's outermost atom lies at a depth of 0.0 Å for As and 0.5 Å for B", "hse06_gap_eV": 1.75, "r2scan_rvv10_gap_without_spin_orbit_coupling_eV": 1.34, "spin_orbit_coupling_included": true, "bare_ionisation_energy_eV": 5.45, "bare_electron_affinity_eV": 3.7}, "film": {"formula": "Ca4P2O", "space_group": "I4/mmm", "lattice_lengths_A": [4.483, 4.483, 15.008], "face": "(001)", "cells_in_the_ending": 1, "outer_planes_before_relaxing": "Ca, P at 0.6 Å, Ca₂O at 2.6 Å", "on_the_relaxed_bare_face": "each element's outermost atom lies at a depth of 0.0 Å for Ca, 0.5 Å for P and 2.5 Å for O", "note": "The lattice lengths are the unstrained crystal's, and the bare levels the strained film's.", "hse06_gap_eV": 2.04, "r2scan_rvv10_gap_without_spin_orbit_coupling_eV": 1.58, "spin_orbit_coupling_included": false, "bare_ionisation_energy_eV": 3.85, "bare_electron_affinity_eV": 1.81}, "fit": "5 cells of Ca₄P₂O(001) on 6 of BAs(110), with [120] along [001], in 97.0 Å² and 273 atoms; the film is strained by +1.2% and −4.6% in the plane and +1.1% along its normal", "values": {"valence_offset_eV": 0.56, "conduction_offset_eV": 0.84, "work_of_separation_J_per_m2": 0.47, "shortest_distance_across_A": 2.96, "interface_dipole_eV": -1.04, "alignment": "staggered (type II), with the lower conduction edge in BAs and the higher valence edge in Ca₄P₂O"}, "standard_errors": {}, "definitions": {"valence_offset_eV": "The film's valence edge less the substrate's.", "conduction_offset_eV": "The film's conduction edge less the substrate's.", "work_of_separation_J_per_m2": "The energy to part the interface into two relaxed slabs, with the film still strained.", "shortest_distance_across_A": "The shortest distance between an atom of the substrate and one of the film.", "interface_dipole_eV": "How far joining raises the film's levels against the substrate's, from where a common vacuum level puts them."}, "search": ["the learned potential PET-MAD, with D3's dispersion, relaxed 32 placings, and has a work of separation of 0.74 J/m² for this one", "BAs ends, before relaxing and in one cell of its face, in BAs, BAs at 1.7 Å", "Ca₄P₂O ends, before relaxing and in one cell of its face, in Ca, P at 0.6 Å, Ca₂O at 2.6 Å"], "other_endings": [], "bonding": "shortest distance across 2.96 Å (Ca–As, the film's atom first); contacts within 1.17 times their covalent radii and 0.7 Å of both atoms' shortest: Ca–As 6.2 per nm² at 2.96–3.39 Å", "structure": {"cell_A": [[0.0, 9.561, 0.0], [-10.141, 0.0, 0.0], [0.0, 0.0, 60.48]], "symbols": "B As B As B As B As B As B As B As B As B As B As B As B As B As B As B As B As B As B As B As B As B As B As B As B As B As B As B As B As B As B As B As B As B As B As B As B As B As B As B As B As B As B As B As B As B As B As B As B As B As B As B As B As B As B As B As B As B As B As B As B As B As B As B As B As B As B As B As B As B As B As B As B As B As B As B As B As B As B As B As B As B As B As B As B As Ca P Ca Ca O P Ca Ca P Ca Ca O P Ca Ca P Ca Ca O P Ca Ca P Ca Ca O P Ca Ca P Ca Ca O P Ca Ca P Ca Ca O P Ca Ca P Ca Ca O P Ca Ca P Ca Ca O P Ca Ca P Ca Ca O P Ca Ca P Ca Ca O P Ca Ca P Ca Ca O P Ca Ca P Ca Ca O P Ca Ca P Ca Ca O P Ca Ca P Ca Ca O P Ca Ca P Ca Ca O P Ca", "substrate_atoms": 168, "positions_from_the_learned_potential_A": [[-5.07, 2.12, 8.06], [-6.76, 1.12, 7.53], [-6.76, 4.78, 9.36], [-5.07, 3.61, 9.37], [-5.07, 2.38, 11.08], [-6.76, 1.19, 11.06], [-6.76, 0.0, 12.75], [-5.07, 3.59, 12.75], [-5.07, 2.39, 14.44], [-6.76, 1.2, 14.44], [-6.76, 0.0, 16.13], [-5.07, 3.59, 16.13], [-5.07, 2.39, 17.82], [-6.76, 1.2, 17.82], [-6.76, 4.78, 19.51], [-5.07, 3.59, 19.51], [-5.07, 2.39, 21.2], [-6.76, 1.2, 21.2], [-6.76, 0.0, 22.89], [-5.07, 3.59, 22.89], [-5.07, 2.39, 24.58], [-6.76, 1.2, 24.58], [-6.76, 9.55, 26.25], [-5.07, 3.58, 26.27], [-5.08, 2.39, 27.96], [-6.76, 1.21, 27.97], [-6.75, 9.31, 29.32], [-5.09, 3.52, 29.78], [-5.07, 6.9, 8.06], [-6.76, 5.9, 7.53], [-6.76, 9.56, 9.36], [-5.07, 8.39, 9.37], [-5.07, 7.16, 11.08], [-6.76, 5.97, 11.06], [-6.76, 4.78, 12.75], [-5.07, 8.37, 12.75], [-5.07, 7.17, 14.44], [-6.76, 5.98, 14.44], [-6.76, 4.78, 16.13], [-5.07, 8.37, 16.13], [-5.07, 7.17, 17.82], [-6.76, 5.98, 17.82], [-6.76, 9.56, 19.51], [-5.07, 8.37, 19.51], [-5.07, 7.17, 21.2], [-6.76, 5.98, 21.2], [-6.76, 4.78, 22.89], [-5.07, 8.37, 22.89], [-5.07, 7.17, 24.58], [-6.76, 5.98, 24.58], [-6.76, 4.77, 26.25], [-5.07, 8.36, 26.26], [-5.07, 7.17, 27.95], [-6.76, 5.99, 27.96], [-6.79, 4.52, 29.29], [-5.06, 8.29, 29.78], [-1.69, 2.12, 8.06], [-3.38, 1.12, 7.53], [-3.38, 4.78, 9.36], [-1.69, 3.61, 9.37], [-1.69, 2.38, 11.08], [-3.38, 1.19, 11.06], [-3.38, 0.0, 12.75], [-1.69, 3.59, 12.75], [-1.69, 2.39, 14.44], [-3.38, 1.2, 14.44], [-3.38, 0.0, 16.13], [-1.69, 3.59, 16.13], [-1.69, 2.39, 17.82], [-3.38, 1.2, 17.82], [-3.38, 4.78, 19.51], [-1.69, 3.59, 19.51], [-1.69, 2.39, 21.2], [-3.38, 1.2, 21.2], [-3.38, 0.0, 22.89], [-1.69, 3.59, 22.89], [-1.69, 2.39, 24.58], [-3.38, 1.2, 24.58], [-3.38, 9.55, 26.25], [-1.68, 3.57, 26.27], [-1.69, 2.36, 27.97], [-3.39, 1.22, 27.95], [-3.39, 9.32, 29.29], [-1.7, 3.53, 29.74], [-1.69, 6.9, 8.06], [-3.38, 5.9, 7.53], [-3.38, 9.56, 9.36], [-1.69, 8.39, 9.37], [-1.69, 7.16, 11.08], [-3.38, 5.97, 11.06], [-3.38, 4.78, 12.75], [-1.69, 8.37, 12.75], [-1.69, 7.17, 14.44], [-3.38, 5.98, 14.44], [-3.38, 4.78, 16.13], [-1.69, 8.37, 16.13], [-1.69, 7.17, 17.82], [-3.38, 5.98, 17.82], [-3.38, 9.56, 19.51], [-1.69, 8.37, 19.51], [-1.69, 7.17, 21.2], [-3.38, 5.98, 21.2], [-3.38, 4.78, 22.89], [-1.69, 8.37, 22.89], [-1.69, 7.17, 24.58], [-3.38, 5.98, 24.58], [-3.38, 4.77, 26.26], [-1.69, 8.36, 26.27], [-1.7, 7.16, 27.97], [-3.39, 5.99, 27.96], [-3.4, 4.54, 29.31], [-1.7, 8.31, 29.78], [-8.45, 2.12, 8.06], [-0.0, 1.12, 7.53], [-0.0, 4.78, 9.36], [-8.45, 3.61, 9.37], [-8.45, 2.38, 11.08], [-10.14, 1.19, 11.06], [0.0, 0.0, 12.75], [-8.45, 3.59, 12.75], [-8.45, 2.39, 14.44], [0.0, 1.2, 14.44], [0.0, 0.0, 16.13], [-8.45, 3.59, 16.13], [-8.45, 2.39, 17.82], [0.0, 1.2, 17.82], [0.0, 4.78, 19.51], [-8.45, 3.59, 19.51], [-8.45, 2.39, 21.2], [0.0, 1.2, 21.2], [0.0, 0.0, 22.89], [-8.45, 3.59, 22.89], [-8.45, 2.39, 24.58], [0.0, 1.2, 24.58], [-0.0, 9.55, 26.26], [-8.45, 3.58, 26.27], [-8.45, 2.37, 27.97], [-10.14, 1.2, 27.98], [-10.13, 9.29, 29.33], [-8.47, 3.53, 29.78], [-8.45, 6.9, 8.06], [-0.0, 5.9, 7.53], [-0.0, 9.56, 9.36], [-8.45, 8.39, 9.37], [-8.45, 7.16, 11.08], [-10.14, 5.97, 11.06], [0.0, 4.78, 12.75], [-8.45, 8.37, 12.75], [-8.45, 7.17, 14.44], [0.0, 5.98, 14.44], [0.0, 4.78, 16.13], [-8.45, 8.37, 16.13], [-8.45, 7.17, 17.82], [0.0, 5.98, 17.82], [0.0, 9.56, 19.51], [-8.45, 8.37, 19.51], [-8.45, 7.17, 21.2], [0.0, 5.98, 21.2], [0.0, 4.78, 22.89], [-8.45, 8.37, 22.89], [-8.45, 7.17, 24.58], [0.0, 5.98, 24.58], [-10.14, 4.77, 26.26], [-8.45, 8.37, 26.27], [-8.45, 7.16, 27.95], [-10.14, 6.0, 27.96], [-10.14, 4.54, 29.29], [-8.43, 8.27, 29.8], [-5.34, 2.02, 52.95], [-2.29, 1.06, 52.49], [-4.32, 0.1, 50.4], [-3.31, 2.97, 50.41], [-5.33, 2.01, 50.45], [-2.29, 1.06, 48.32], [-9.39, 0.1, 47.76], [-2.29, 1.06, 45.44], [-5.33, 2.02, 44.88], [-3.31, 2.97, 42.81], [-4.32, 0.1, 42.81], [-2.29, 1.06, 42.81], [-5.33, 2.02, 40.74], [-2.29, 1.06, 40.18], [-5.33, 2.02, 37.86], [-2.29, 1.06, 37.3], [-4.33, 0.08, 35.16], [-3.31, 2.97, 35.23], [-5.33, 2.03, 35.31], [-2.33, 1.0, 33.14], [-9.41, 0.09, 32.56], [-1.28, 3.93, 52.95], [-8.38, 2.97, 52.49], [-0.26, 2.02, 50.4], [-9.39, 4.88, 50.41], [-1.28, 3.93, 50.45], [-8.38, 2.97, 48.32], [-5.33, 2.02, 47.76], [-8.38, 2.97, 45.44], [-1.28, 3.93, 44.88], [-9.39, 4.88, 42.81], [-0.26, 2.02, 42.81], [-8.38, 2.97, 42.81], [-1.28, 3.93, 40.74], [-8.38, 2.97, 40.18], [-1.28, 3.93, 37.86], [-8.37, 2.97, 37.3], [-0.26, 2.0, 35.24], [-9.36, 4.89, 35.22], [-1.27, 3.93, 35.21], [-8.39, 2.98, 33.2], [-5.23, 2.0, 32.44], [-3.31, 7.75, 52.95], [-0.26, 6.79, 52.49], [-2.29, 5.84, 50.4], [-1.28, 8.71, 50.41], [-3.31, 7.75, 50.45], [-0.26, 6.8, 48.32], [-7.36, 5.84, 47.76], [-0.26, 6.8, 45.44], [-3.3, 7.75, 44.88], [-1.28, 8.71, 42.81], [-2.29, 5.84, 42.81], [-0.26, 6.8, 42.81], [-3.31, 7.75, 40.74], [-0.26, 6.8, 40.18], [-3.31, 7.75, 37.86], [-0.26, 6.8, 37.3], [-2.29, 5.85, 35.2], [-1.29, 8.69, 35.21], [-3.31, 7.75, 35.46], [-0.21, 6.79, 33.16], [-7.56, 6.12, 32.18], [-9.39, 0.1, 52.95], [-6.35, 8.71, 52.49], [-8.38, 7.75, 50.4], [-7.36, 1.06, 50.41], [-9.39, 0.1, 50.45], [-6.35, 8.71, 48.32], [-3.31, 7.75, 47.76], [-6.35, 8.71, 45.44], [-9.39, 0.1, 44.88], [-7.36, 1.06, 42.81], [-8.38, 7.75, 42.81], [-6.35, 8.71, 42.81], [-9.39, 0.1, 40.74], [-6.35, 8.71, 40.18], [-9.39, 0.1, 37.86], [-6.35, 8.71, 37.3], [-8.36, 7.74, 35.23], [-7.36, 1.07, 35.22], [-9.4, 0.09, 35.27], [-6.39, 8.72, 33.18], [-3.28, 7.67, 32.31], [-7.37, 5.84, 52.95], [-4.32, 4.88, 52.49], [-6.35, 3.93, 50.4], [-5.33, 6.8, 50.41], [-7.36, 5.84, 50.45], [-4.32, 4.88, 48.32], [-1.28, 3.93, 47.76], [-4.32, 4.88, 45.44], [-7.36, 5.84, 44.88], [-5.33, 6.8, 42.81], [-6.35, 3.93, 42.81], [-4.32, 4.88, 42.81], [-7.36, 5.84, 40.74], [-4.32, 4.88, 40.18], [-7.36, 5.84, 37.86], [-4.32, 4.88, 37.3], [-6.34, 3.96, 35.07], [-5.33, 6.79, 35.2], [-7.35, 5.84, 35.5], [-4.26, 4.92, 33.13], [-1.26, 3.87, 32.65]], "relaxed_positions_A": [[-5.07, 2.12, 8.06], [-6.76, 1.12, 7.53], [-6.76, 4.78, 9.36], [-5.07, 3.61, 9.37], [-5.07, 2.38, 11.08], [-6.76, 1.19, 11.06], [-6.76, 0.0, 12.75], [-5.07, 3.59, 12.75], [-5.07, 2.39, 14.44], [-6.76, 1.2, 14.44], [-6.76, 0.0, 16.13], [-5.07, 3.59, 16.13], [-5.07, 2.39, 17.82], [-6.76, 1.2, 17.82], [-6.76, 4.78, 19.51], [-5.07, 3.59, 19.51], [-5.07, 2.39, 21.2], [-6.76, 1.2, 21.2], [-6.76, 0.0, 22.89], [-5.07, 3.59, 22.89], [-5.07, 2.39, 24.58], [-6.76, 1.2, 24.58], [-6.76, 9.55, 26.26], [-5.07, 3.58, 26.28], [-5.08, 2.39, 27.96], [-6.75, 1.19, 27.98], [-6.74, 9.29, 29.36], [-5.1, 3.5, 29.79], [-5.07, 6.9, 8.06], [-6.76, 5.9, 7.53], [-6.76, 9.56, 9.36], [-5.07, 8.39, 9.37], [-5.07, 7.16, 11.08], [-6.76, 5.97, 11.06], [-6.76, 4.78, 12.75], [-5.07, 8.37, 12.75], [-5.07, 7.17, 14.44], [-6.76, 5.98, 14.44], [-6.76, 4.78, 16.13], [-5.07, 8.37, 16.13], [-5.07, 7.17, 17.82], [-6.76, 5.98, 17.82], [-6.76, 9.56, 19.51], [-5.07, 8.37, 19.51], [-5.07, 7.17, 21.2], [-6.76, 5.98, 21.2], [-6.76, 4.78, 22.89], [-5.07, 8.37, 22.89], [-5.07, 7.17, 24.58], [-6.76, 5.98, 24.58], [-6.76, 4.77, 26.26], [-5.07, 8.36, 26.28], [-5.06, 7.17, 27.96], [-6.75, 5.99, 27.97], [-6.78, 4.51, 29.31], [-5.04, 8.27, 29.81], [-1.69, 2.12, 8.06], [-3.38, 1.12, 7.53], [-3.38, 4.78, 9.36], [-1.69, 3.61, 9.37], [-1.69, 2.38, 11.08], [-3.38, 1.19, 11.06], [-3.38, 0.0, 12.75], [-1.69, 3.59, 12.75], [-1.69, 2.39, 14.44], [-3.38, 1.2, 14.44], [-3.38, 0.0, 16.13], [-1.69, 3.59, 16.13], [-1.69, 2.39, 17.82], [-3.38, 1.2, 17.82], [-3.38, 4.78, 19.51], [-1.69, 3.59, 19.51], [-1.69, 2.39, 21.2], [-3.38, 1.2, 21.2], [-3.38, 0.0, 22.89], [-1.69, 3.59, 22.89], [-1.69, 2.39, 24.58], [-3.38, 1.2, 24.58], [-3.38, 9.56, 26.26], [-1.68, 3.57, 26.29], [-1.68, 2.36, 27.97], [-3.39, 1.21, 27.96], [-3.37, 9.3, 29.3], [-1.69, 3.52, 29.74], [-1.69, 6.9, 8.06], [-3.38, 5.9, 7.53], [-3.38, 9.56, 9.36], [-1.69, 8.39, 9.37], [-1.69, 7.16, 11.08], [-3.38, 5.97, 11.06], [-3.38, 4.78, 12.75], [-1.69, 8.37, 12.75], [-1.69, 7.17, 14.44], [-3.38, 5.98, 14.44], [-3.38, 4.78, 16.13], [-1.69, 8.37, 16.13], [-1.69, 7.17, 17.82], [-3.38, 5.98, 17.82], [-3.38, 9.56, 19.51], [-1.69, 8.37, 19.51], [-1.69, 7.17, 21.2], [-3.38, 5.98, 21.2], [-3.38, 4.78, 22.89], [-1.69, 8.37, 22.89], [-1.69, 7.17, 24.58], [-3.38, 5.98, 24.58], [-3.38, 4.76, 26.27], [-1.69, 8.36, 26.28], [-1.7, 7.16, 27.97], [-3.39, 5.98, 27.97], [-3.41, 4.53, 29.36], [-1.7, 8.28, 29.79], [-8.45, 2.12, 8.06], [-0.0, 1.12, 7.53], [-0.0, 4.78, 9.36], [-8.45, 3.61, 9.37], [-8.45, 2.38, 11.08], [-10.14, 1.19, 11.06], [0.0, 0.0, 12.75], [-8.45, 3.59, 12.75], [-8.45, 2.39, 14.44], [0.0, 1.2, 14.44], [0.0, 0.0, 16.13], [-8.45, 3.59, 16.13], [-8.45, 2.39, 17.82], [0.0, 1.2, 17.82], [0.0, 4.78, 19.51], [-8.45, 3.59, 19.51], [-8.45, 2.39, 21.2], [0.0, 1.2, 21.2], [0.0, 0.0, 22.89], [-8.45, 3.59, 22.89], [-8.45, 2.39, 24.58], [0.0, 1.2, 24.58], [-0.0, 9.55, 26.26], [-8.45, 3.57, 26.29], [-8.45, 2.36, 27.98], [-10.13, 1.17, 27.99], [-10.12, 9.26, 29.35], [-8.47, 3.51, 29.8], [-8.45, 6.9, 8.06], [-0.0, 5.9, 7.53], [-0.0, 9.56, 9.36], [-8.45, 8.39, 9.37], [-8.45, 7.16, 11.08], [-10.14, 5.97, 11.06], [0.0, 4.78, 12.75], [-8.45, 8.37, 12.75], [-8.45, 7.17, 14.44], [0.0, 5.98, 14.44], [0.0, 4.78, 16.13], [-8.45, 8.37, 16.13], [-8.45, 7.17, 17.82], [0.0, 5.98, 17.82], [0.0, 9.56, 19.51], [-8.45, 8.37, 19.51], [-8.45, 7.17, 21.2], [0.0, 5.98, 21.2], [0.0, 4.78, 22.89], [-8.45, 8.37, 22.89], [-8.45, 7.17, 24.58], [0.0, 5.98, 24.58], [-10.14, 4.77, 26.26], [-8.45, 8.37, 26.28], [-8.45, 7.17, 27.96], [-10.14, 6.0, 27.96], [-10.14, 4.53, 29.29], [-8.41, 8.25, 29.83], [-5.35, 2.02, 52.87], [-2.3, 1.06, 52.41], [-4.33, 0.11, 50.31], [-3.32, 2.98, 50.33], [-5.35, 2.02, 50.37], [-2.3, 1.07, 48.24], [-9.4, 0.11, 47.68], [-2.3, 1.07, 45.36], [-5.34, 2.02, 44.8], [-3.32, 2.98, 42.73], [-4.33, 0.11, 42.73], [-2.3, 1.07, 42.73], [-5.34, 2.02, 40.66], [-2.3, 1.07, 40.09], [-5.34, 2.02, 37.78], [-2.3, 1.07, 37.22], [-4.34, 0.1, 35.12], [-3.32, 2.98, 35.17], [-5.34, 2.04, 35.1], [-2.33, 1.02, 33.09], [-9.41, 0.11, 32.59], [-1.29, 3.94, 52.87], [-8.39, 2.98, 52.41], [-0.27, 2.02, 50.31], [-9.4, 4.89, 50.33], [-1.29, 3.93, 50.37], [-8.39, 2.98, 48.24], [-5.34, 2.02, 47.68], [-8.39, 2.98, 45.36], [-1.29, 3.94, 44.8], [-9.4, 4.89, 42.73], [-0.27, 2.02, 42.73], [-8.39, 2.98, 42.73], [-1.29, 3.94, 40.66], [-8.39, 2.98, 40.09], [-1.29, 3.93, 37.78], [-8.39, 2.98, 37.22], [-0.28, 2.01, 35.2], [-9.38, 4.9, 35.18], [-1.28, 3.93, 35.14], [-8.4, 3.0, 33.16], [-5.27, 2.02, 32.53], [-3.32, 7.76, 52.87], [-0.27, 6.8, 52.41], [-2.3, 5.85, 50.31], [-1.29, 8.71, 50.33], [-3.32, 7.76, 50.37], [-0.27, 6.8, 48.24], [-7.37, 5.85, 47.68], [-0.27, 6.8, 45.36], [-3.32, 7.76, 44.8], [-1.29, 8.72, 42.73], [-2.3, 5.85, 42.73], [-0.27, 6.8, 42.73], [-3.32, 7.76, 40.66], [-0.27, 6.8, 40.09], [-3.32, 7.76, 37.78], [-0.27, 6.8, 37.22], [-2.3, 5.85, 35.16], [-1.3, 8.7, 35.14], [-3.32, 7.75, 35.27], [-0.23, 6.76, 33.11], [-7.6, 6.04, 32.26], [-9.41, 0.11, 52.87], [-6.36, 8.71, 52.41], [-8.39, 7.76, 50.31], [-7.37, 1.07, 50.33], [-9.4, 0.11, 50.37], [-6.36, 8.72, 48.24], [-3.32, 7.76, 47.68], [-6.36, 8.71, 45.36], [-9.4, 0.11, 44.8], [-7.37, 1.07, 42.73], [-8.39, 7.76, 42.73], [-6.36, 8.72, 42.73], [-9.4, 0.11, 40.66], [-6.36, 8.72, 40.09], [-9.4, 0.11, 37.78], [-6.36, 8.72, 37.22], [-8.37, 7.75, 35.17], [-7.37, 1.08, 35.16], [-9.41, 0.1, 35.09], [-6.42, 8.74, 33.11], [-3.28, 7.7, 32.4], [-7.38, 5.85, 52.87], [-4.33, 4.89, 52.41], [-6.36, 3.93, 50.31], [-5.34, 6.8, 50.33], [-7.37, 5.85, 50.37], [-4.33, 4.89, 48.24], [-1.29, 3.93, 47.68], [-4.33, 4.89, 45.36], [-7.37, 5.85, 44.8], [-5.35, 6.8, 42.73], [-6.36, 3.94, 42.73], [-4.33, 4.89, 42.73], [-7.37, 5.85, 40.66], [-4.33, 4.89, 40.09], [-7.37, 5.85, 37.78], [-4.33, 4.89, 37.22], [-6.35, 3.97, 35.05], [-5.35, 6.8, 35.13], [-7.36, 5.85, 35.37], [-4.25, 4.92, 33.06], [-1.27, 3.89, 32.65]], "largest_force_eV_per_A": 0.056}, "notes_on_the_results": {"warnings": ["The joined cell has next to no gap in r²SCAN, so the offsets depend on how the states there are filled."]}, "run_times": ["structure search with the learned potential PET-MAD and D3 (273 atoms): 698 s on 16 vCPUs (AMD EPYC).", "r²SCAN+rVV10 potentials and edges of a bulk crystal in our DFT code, 2 runs (2 to 7 atoms): 4 to 5 s each on 16 vCPUs (AMD EPYC).", "HSE06 band edges of a bulk crystal in our DFT code, 2 runs (2 to 7 atoms): 6 to 8 s each on 16 vCPUs (AMD EPYC, Intel Xeon).", "r²SCAN+rVV10 relaxation of a slab in our DFT code, 3 runs (105 to 273 atoms): 113 to 1,281 s each on 16 vCPUs (AMD EPYC, Intel Xeon).", "r²SCAN+rVV10 single point of a slab in our DFT code, 3 runs (105 to 273 atoms): 37 to 463 s each on 16 vCPUs (AMD EPYC, Intel Xeon)."]}